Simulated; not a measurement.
{"material": "Fd-3m ScNi₂(111) on P-3m1 CaMg₂Bi₂(0001)", "family": "metals on semiconductors and insulators", "design": {"substrate": "CaMg2Bi2", "film": "ScNi2", "fit": 1}, "method": "One abrupt interface between two stoichiometric slabs in vacuum, at 0 K, with the film strained to the substrate. Indices are on the axes of each space group's standard setting. Each crystal was relaxed beforehand in r²SCAN+rVV10 in VASP. The learned potential PET-MAD ranked its faces and endings, and with D3 chose the arrangement, and but for magnetic metals and some other magnets set the film's thinning and inner displacements and each slab's far face, which DFT holds as they are. r²SCAN+rVV10 in our DFT code (PAW, 480 eV, dipole correction) relaxed up to 6 Å on each side of the interface, and the same atoms of each slab alone, for up to three pairs of endings. The values are those of the pair with the highest work of separation less the cost of its two cuts, which is the potential's less what the bare slabs gain in DFT. Band edges are those of the unstrained bulk crystals in HSE06, plus any spin–orbit shift, lined up by the atoms' potentials in each slab's middle, and followed to the interface along any field there. The spin–orbit shifts of CaMg₂Bi₂ are HSE06's own, on that build. They're how far the whole zone's edges move, against the mean potential, when the coupling is turned on.", "check_against_measurements": {"summary": "The barriers were compared with published measurements on 249 pairs, whatever face was measured and with a pair's two barriers related by its measured gap, and were 0.45 eV off for electrons and 0.53 for holes (root mean square), with the largest misses on wide gaps. Their differences between two substrates under one metal beat predicting none, though for electrons only narrowly without the gaps of over 5 eV, but those between two metals on one substrate didn't: they were 0.44 eV off against 0.38, though 70% of those measured at 0.2 eV or more had the right sign. The works were compared with those of 62 pairs, mostly from liquid drops on ceramics or glass and then raised by 28% (the median by which the solid metals' calculated surface energies exceed their liquids' measured surface tensions), and were 0.76 J/m² too high on average, most of all on nitrides, SiC and diamond, and their differences were worse than predicting none (1.04 against 0.54 J/m²). The dipole is unchecked. Where two metals' barriers were calculated to differ by 0.65 eV or more, the measured difference was typically a third of that, so a ranking of metals is the calculation's, and may not hold in real contacts. The 25 electron barriers that were calculated at 0.6 eV or less, with 1.5 eV or more for holes, were 0.5 eV too low on average. About a fifth of the library was added after this comparison: most of its magnets, ordered alloys and semimetals, every crystal of over 24 atoms, and those with Pr, Nd or a noble gas. Eleven electron barriers with those metals, seven of them Cr's, were then 0.77 eV off, or 0.43 without Cr on BN, which was 2.2 eV too low. Three more were stopped unfinished.", "properties": {"electron barrier": {"bar": "missed, with an error in a change of substrate of 0.63 eV, against a bar of 0.40 and 1.31 for predicting no change", "least_change_taken_as_resolved": "0.65 eV"}, "hole barrier": {"bar": "missed, with an error in a change of substrate of 0.80 eV, against a bar of 0.40 and 1.71 for predicting no change", "least_change_taken_as_resolved": "0.8 eV"}}, "failed": {"a barrier's change between two metals on one substrate": "an error of 0.44 eV, against a bar of 0.40 and 0.38 for predicting no change", "work of separation": "an error in a change of 1.04 J/m², against a bar of 0.45 and 0.54 for predicting no change"}}, "known_limit": "Against measurements of liquid metals on crystals with a gap, this method's works of separation did worse than predicting no change. They are those of ideal, clean faces, and can be many times the measured ones, above all on diamond, SiC and nitrides.", "warnings": ["Nothing tests how far the two crystals would react in time, or whether this interface could be grown. Other faces, endings or oxygen contents can give very different values."], "caution": "Some of these results are doubtful; see the notes after them.", "substrate": {"formula": "CaMg2Bi2", "space_group": "P-3m1", "lattice_lengths_A": [4.734, 4.734, 7.651], "face": "(0001)", "cells_in_the_ending": 1, "outer_planes_before_relaxing": "Mg, Bi at 1.0 Å, Ca at 2.8 Å", "on_the_relaxed_bare_face": "each element's outermost atom lies at a depth of 0.0 Å for Mg, 0.6 Å for Bi and 2.6 Å for Ca", "hse06_gap_eV": 0.5, "r2scan_rvv10_gap_without_spin_orbit_coupling_eV": 1.05, "spin_orbit_coupling_included": true, "bare_ionisation_energy_eV": 3.22, "bare_electron_affinity_eV": 2.71}, "film": {"formula": "ScNi2", "space_group": "Fd-3m", "lattice_lengths_A": [6.838, 6.838, 6.838], "face": "(111)", "cells_in_the_ending": 1, "outer_planes_before_relaxing": "Ni₃, Sc at 1.5 Å, Ni at 2.0 Å, Sc at 2.5 Å", "on_the_relaxed_bare_face": "each element's outermost atom lies at a depth of 0.0 Å for Ni and 1.2 Å for Sc", "note": "The lattice lengths are the unstrained crystal's, and the bare levels the strained film's.", "bare_work_function_eV": 4.83}, "fit": "1 cell of ScNi₂(111) on 1 of CaMg₂Bi₂(0001), with [1-10] along [11-20], in 19.4 Å² and 33 atoms; the film is strained by −2.1% and −2.1% in the plane and +1.6% along its normal", "values": {"electron_barrier_eV": 0.54, "hole_barrier_eV": -0.04, "work_of_separation_J_per_m2": 2.3, "shortest_distance_across_A": 2.8, "interface_dipole_eV": 1.57}, "standard_errors": {}, "definitions": {"electron_barrier_eV": "The substrate's conduction edge less the Fermi level.", "hole_barrier_eV": "The Fermi level less the substrate's valence edge.", "work_of_separation_J_per_m2": "The energy to part the interface into two relaxed slabs, with the film still strained.", "shortest_distance_across_A": "The shortest distance between an atom of the substrate and one of the film.", "interface_dipole_eV": "How far joining raises the film's levels against the substrate's, from where a common vacuum level puts them."}, "search": ["the learned potential PET-MAD, with D3's dispersion, relaxed 48 placings of 3 pairs of endings, and has a work of separation of 2.46 J/m² for this one", "CaMg₂Bi₂ ends, before relaxing and in one cell of its face, in Mg, Bi at 1.0 Å, Ca at 2.8 Å", "ScNi₂ ends, before relaxing and in one cell of its face, in Ni₃, Sc at 1.5 Å, Ni at 2.0 Å, Sc at 2.5 Å"], "other_endings": null, "bonding": "shortest distance across 2.80 Å (Ni–Mg, the film's atom first); contacts within 1.17 times their covalent radii and 0.7 Å of both atoms' shortest: Ni–Mg 30.9 per nm² at 2.80–2.81 Å, Ni–Bi 15.5 per nm² at 2.83 Å, Sc–Mg 5.2 per nm² at 2.90 Å", "structure": {"cell_A": [[4.734, 0.0, 0.0], [-2.367, 4.1, 0.0], [0.0, 0.0, 46.08]], "symbols": "Mg Bi Ca Bi Mg Mg Bi Ca Bi Mg Mg Bi Ca Bi Mg Sc Ni Sc Ni Ni Ni Sc Ni Sc Ni Ni Ni Sc Ni Sc Ni Ni Ni", "substrate_atoms": 15, "positions_from_the_learned_potential_A": [[2.37, 1.37, 6.74], [0.0, 2.74, 7.36], [0.0, 0.0, 9.33], [2.37, 1.37, 11.19], [0.0, 2.73, 12.18], [2.37, 1.37, 14.15], [0.0, 2.73, 15.14], [0.0, 0.0, 16.99], [2.37, 1.37, 18.84], [0.0, 2.73, 19.83], [2.37, 1.37, 21.8], [0.0, 2.73, 22.81], [2.37, 4.09, 24.64], [2.37, 1.36, 26.44], [0.0, 2.73, 27.4], [0.01, 2.72, 39.34], [2.38, 1.35, 38.79], [-2.35, 4.09, 38.2], [-1.17, 2.04, 36.81], [0.01, 4.08, 36.81], [1.19, 2.04, 36.81], [-2.36, 4.09, 35.28], [0.01, 2.72, 34.81], [2.38, 1.36, 34.28], [1.19, 3.41, 32.82], [0.01, 1.36, 32.82], [-1.17, 3.41, 32.82], [2.38, 1.36, 31.31], [-2.36, 4.09, 30.83], [0.01, 2.73, 30.28], [1.19, 0.68, 28.88], [2.37, 2.73, 28.88], [3.56, 0.67, 28.88]], "relaxed_positions_A": [[2.37, 1.37, 6.74], [0.0, 2.74, 7.36], [0.0, 0.0, 9.33], [2.37, 1.37, 11.19], [0.0, 2.73, 12.18], [2.37, 1.37, 14.15], [0.0, 2.73, 15.14], [0.0, 0.0, 16.99], [2.37, 1.37, 18.84], [0.0, 2.73, 19.83], [2.37, 1.37, 21.8], [0.0, 2.73, 22.8], [2.37, 4.1, 24.63], [2.37, 1.36, 26.42], [0.0, 2.73, 27.4], [0.01, 2.72, 39.36], [2.38, 1.35, 38.81], [-2.35, 4.09, 38.23], [-1.17, 2.04, 36.84], [0.01, 4.08, 36.84], [1.19, 2.04, 36.84], [-2.35, 4.09, 35.31], [0.01, 2.72, 34.83], [2.38, 1.36, 34.3], [1.19, 3.41, 32.83], [0.01, 1.36, 32.83], [-1.17, 3.41, 32.83], [2.38, 1.36, 31.33], [-2.36, 4.09, 30.84], [0.0, 2.73, 30.3], [1.19, 0.68, 28.9], [2.37, 2.73, 28.9], [3.55, 0.68, 28.9]], "largest_force_eV_per_A": 0.02}, "notes_on_the_results": {"warnings": ["A negative barrier's size isn't reliable, since the edges were corrected after the charge had settled, and the k-mesh misses the band's extremum. It means that there is little or no barrier, and that the other is about the gap.", "The comparison with measurements had no search of the whole zone, and took every spin–orbit shift from r²SCAN, so it doesn't test how the edges of CaMg₂Bi₂ are found here."], "why_null": "Values of other_endings that aren't known to be sound are left out."}, "run_times": ["structure search with the learned potential PET-MAD and D3 (33 atoms): 124 s on 16 vCPUs (AMD EPYC).", "r²SCAN+rVV10 potentials and edges of a bulk crystal in our DFT code (5 atoms): 5 s on 16 vCPUs (AMD EPYC).", "HSE06 band edges of a bulk crystal in our DFT code (5 atoms): 15 s on 16 vCPUs (AMD EPYC).", "r²SCAN+rVV10 relaxation of a slab in our DFT code, 7 runs (15 to 33 atoms): 35 to 218 s each on 16 vCPUs (Intel Xeon).", "r²SCAN+rVV10 single point of a slab in our DFT code, 7 runs (15 to 33 atoms): 17 to 174 s each on 16 vCPUs (AMD EPYC, Intel Xeon).", "HSE06 band edges of CaMg₂Bi₂, at listed points and over the zone, in our DFT code (5 atoms): 13 s on 16 vCPUs (AMD EPYC).", "HSE06 band edges of CaMg₂Bi₂ over the zone, without and with spin–orbit coupling, each started from r²SCAN, in our DFT code (5 atoms): 109 s on 16 vCPUs (Intel Xeon)."]}